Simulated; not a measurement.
{"series": "Ordered monolayers: R = biphenyl-4-yl; bare Cu₂O(111); 4.84 molecules per nm²", "what_changes": "the head", "about": "These values are gathered from the members' own records, and the series may have further members that aren't given here. A pair of members is compared in the methods that have both. The methods disagree on it if two put it in opposite orders, each by more than any stated margin, and it's otherwise too close to tell if one is within that margin. Signs are counted likewise. A percentage is null where the mean size is within the margin. Agreement between methods doesn't show that they're right.", "quantities": [{"quantity": "the energy of the equation, per molecule, in eV", "methods_and_checks": ["Plane-wave PAW DFT in VASP 6.6.1, at 0 K with no vibrations. rev-vdW-DF2 relaxed the structures, and r²SCAN+rVV10, optB88-vdW and BEEF-vdW are single points on those. These calculations missed our marks against measured monolayers, as their changes of work function are off by 69 to 87%, mostly too negative, and their energies are unchecked. A second, harder search of 55 random layers found a packing over 0.1 eV lower for 3 of them, by up to 0.3 eV (16%). It moved their changes of work function, which depend strongly on the packing, by about 0.14 eV (12%) on average, and by up to 1.6 eV."], "members": [{"member": "R–COOH → RCOO* + H*", "note": "Not every molecule has a bond to the face, going by distances. Protons moved as it relaxed. In each cell the molecules have given 2 to the face, where by the equation they give 3. The values are of the relaxed structure. One of the face's Cu has moved by 1.4 Å under the layer, and the values include that change of the face.", "rev-vdW-DF2": -1.89, "r²SCAN+rVV10": -2.09, "optB88-vdW": -2.29, "BEEF-vdW": -1.41}, {"member": "R–PO(OH)₂ → RPO₃H* + H*", "note": "Not every molecule has a bond to the face, going by distances. Protons moved as it relaxed. In each cell the molecules have given 2 to the face, where by the equation they give 3. The values are of the relaxed structure. One of the face's Cu has moved by 1.0 Å under the layer, and the values include that change of the face.", "rev-vdW-DF2": -2.55, "r²SCAN+rVV10": -2.82, "optB88-vdW": -2.97, "BEEF-vdW": -1.81}, {"member": "R–SH → RS* + H*", "note": "The molecules have pulled 2 Cu a cell out of the face, so they may go on to etch it.", "rev-vdW-DF2": -2.14, "r²SCAN+rVV10": -2.33, "optB88-vdW": -2.44, "BEEF-vdW": -1.59}], "agreement": {"margin": 0.1, "all methods": {"on_each_member's_sign": {"agree": 3, "disagree": 0}, "on_each_pair's_order": {"agree": 3, "disagree": 0}}, "r²SCAN+rVV10 against rev-vdW-DF2": {"on_each_member's_sign": {"agree": 3, "disagree": 0}, "on_each_pair's_order": {"agree": 3, "disagree": 0}, "mean_difference": -0.22, "mean_absolute_difference_as_percent_of_the_mean_size": 10.0, "mean_absolute_difference_in_changes_between_members_as_percent_of_their_mean_size": 12.1}, "optB88-vdW against rev-vdW-DF2": {"on_each_member's_sign": {"agree": 3, "disagree": 0}, "on_each_pair's_order": {"agree": 3, "disagree": 0}, "mean_difference": -0.373, "mean_absolute_difference_as_percent_of_the_mean_size": 17.0, "mean_absolute_difference_in_changes_between_members_as_percent_of_their_mean_size": 18.2}, "BEEF-vdW against rev-vdW-DF2": {"on_each_member's_sign": {"agree": 3, "disagree": 0}, "on_each_pair's_order": {"agree": 3, "disagree": 0}, "mean_difference": 0.59, "mean_absolute_difference_as_percent_of_the_mean_size": 26.9, "mean_absolute_difference_in_changes_between_members_as_percent_of_their_mean_size": 39.4}}}, {"quantity": "the change of work function, in eV", "methods_and_checks": ["Plane-wave PAW DFT in VASP 6.6.1, at 0 K with no vibrations. rev-vdW-DF2 relaxed the structures, and r²SCAN+rVV10, optB88-vdW and BEEF-vdW are single points on those. These calculations missed our marks against measured monolayers, as their changes of work function are off by 69 to 87%, mostly too negative, and their energies are unchecked. A second, harder search of 55 random layers found a packing over 0.1 eV lower for 3 of them, by up to 0.3 eV (16%). It moved their changes of work function, which depend strongly on the packing, by about 0.14 eV (12%) on average, and by up to 1.6 eV."], "members": [{"member": "R–COOH → RCOO* + H*", "note": "Not every molecule has a bond to the face, going by distances. Protons moved as it relaxed. In each cell the molecules have given 2 to the face, where by the equation they give 3. The values are of the relaxed structure. One of the face's Cu has moved by 1.4 Å under the layer, and the values include that change of the face.", "rev-vdW-DF2": -1.95, "r²SCAN+rVV10": -2.0, "optB88-vdW": -1.95, "BEEF-vdW": -1.83}, {"member": "R–PO(OH)₂ → RPO₃H* + H*", "note": "Not every molecule has a bond to the face, going by distances. Protons moved as it relaxed. In each cell the molecules have given 2 to the face, where by the equation they give 3. The values are of the relaxed structure. One of the face's Cu has moved by 1.0 Å under the layer, and the values include that change of the face.", "rev-vdW-DF2": -1.49, "r²SCAN+rVV10": -1.51, "optB88-vdW": -1.49, "BEEF-vdW": -1.35}, {"member": "R–SH → RS* + H*", "note": "The molecules have pulled 2 Cu a cell out of the face, so they may go on to etch it.", "rev-vdW-DF2": -1.35, "r²SCAN+rVV10": -1.38, "optB88-vdW": -1.35, "BEEF-vdW": -1.23}], "agreement": {"margin": 0.3, "all methods": {"on_each_member's_sign": {"agree": 3, "disagree": 0}, "on_each_pair's_order": {"agree": 2, "disagree": 0, "too_close_to_tell": 1}}, "r²SCAN+rVV10 against rev-vdW-DF2": {"on_each_member's_sign": {"agree": 3, "disagree": 0}, "on_each_pair's_order": {"agree": 2, "disagree": 0, "too_close_to_tell": 1}, "mean_difference": -0.0333, "mean_absolute_difference_as_percent_of_the_mean_size": 2.1, "mean_absolute_difference_in_changes_between_members_as_percent_of_their_mean_size": 5.0}, "optB88-vdW against rev-vdW-DF2": {"on_each_member's_sign": {"agree": 3, "disagree": 0}, "on_each_pair's_order": {"agree": 2, "disagree": 0, "too_close_to_tell": 1}, "mean_difference": 0.0, "mean_absolute_difference_as_percent_of_the_mean_size": 0.0, "mean_absolute_difference_in_changes_between_members_as_percent_of_their_mean_size": 0.0}, "BEEF-vdW against rev-vdW-DF2": {"on_each_member's_sign": {"agree": 3, "disagree": 0}, "on_each_pair's_order": {"agree": 2, "disagree": 0, "too_close_to_tell": 1}, "mean_difference": 0.127, "mean_absolute_difference_as_percent_of_the_mean_size": 7.9, "mean_absolute_difference_in_changes_between_members_as_percent_of_their_mean_size": 3.3}}}]}